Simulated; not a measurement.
{"formula": "Ba2AgGe3", "space_group": "Fddd", "property": "plasma frequency and Fermi velocity", "method": {"name": "r²SCAN", "program": "The DFT code and BoltzTraP2 26.3.1", "known_error": "In our tests on 28 metals, its plasma frequencies missed the measured ones by 13% in the median and were mostly too high, most of all in the magnets Fe and FeSn, at 1.7 and 2.6 times the measured."}, "notes": ["BoltzTraP2 interpolated the bands from 2835 irreducible k-points. The sums over the Fermi surface are at 300 K, without spin–orbit coupling. The plasma frequency is Drude's, unscreened. All electrons are taken to have one mean free path λ, which isn't calculated. Correlations that make electrons heavier are left out."], "caution": "Some of these results are doubtful; see the notes after them.", "structure": {"origin_choice": 2, "cell": {"a": 8.871, "b": 15.368, "c": 19.764}, "sites": [["Ba", "16g", 0.125, 0.125, 0.001], ["Ba", "16g", 0.125, 0.125, 0.5007], ["Ag", "16f", 0.125, 0.2918, 0.125], ["Ge", "16f", 0.125, 0.4623, 0.125], ["Ge", "32h", 0.1182, 0.2938, 0.8805]], "relaxed_in": "r²SCAN", "starting_structure": "a guess, made by putting other elements into another crystal's structure, and relaxing or resizing it with learned potentials"}, "values": {"plasma_frequency_eV": 0.2, "rms_fermi_velocity_1e5_m_per_s": 1.27, "resistivity_times_mean_free_path_1e-16_ohm_m2": null, "lowest_plasma_frequency_eV": 0.15, "highest_plasma_frequency_eV": 0.23, "resistivity_times_mean_free_path_along_best_axis_1e-16_ohm_m2": null, "resistivity_times_mean_free_path_along_worst_axis_1e-16_ohm_m2": null}, "ground_state": {"method": "r²SCAN", "program": "dft", "energy_above_hull_meV_per_atom": 0, "magnetic_order": "none"}, "notes_on_the_results": {"notes": ["The plasma frequency is 0.23 eV along b, 0.20 along a and 0.15 along c, with a root mean square of 0.20. On their own k-mesh, these sums have 0.026 states per eV and atom at the Fermi level.", "The resistivity times λ is 1400 × 10⁻¹⁶ Ω m² along b, 1700 along a and 2500 along c, with a harmonic mean of 1800. A product of over 999 isn't given as a value, since it is only rough, and the k-mesh's noise can make it far too low.", "A plasma frequency under 0.2 eV may be mostly the k-mesh's noise.", "In this method it has few carriers, whose number rests on a slight overlap of the bands, so these figures are only rough.", "The remaining notes are on the crystal's structure and ground state.", "The ground state's bands, in r²SCAN, touch or overlap only slightly, and that functional can close a real gap."]}, "run_times": {"this_property": ["r²SCAN single point with band energies, 13 runs (24 atoms, 96 k-points): from 33 s (bands at 28 k-points) to 7.6 min (bands at 1,057 k-points) on 16 vCPUs, summing to 37 min.", "BoltzTraP2, band interpolation and Boltzmann transport, 6 runs (24 atoms): from 3 s (9 bands, 28 irreducible k-points) to 46 s (10 bands, 2,835 irreducible k-points) on 4 vCPUs (AMD EPYC), summing to 71 s.", "Together these used 9.9 vCPU-hours."]}}